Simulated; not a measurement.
{"formula": "YZr4S8", "space_group": "R-3m", "property": "orbital make-up of the electronic states", "method": {"name": "r²SCAN, with Löwdin's projections of the states", "program": "our DFT code", "known_error": "In our tests on 61 crystals, our DFT code and VASP agreed within 0.05 eV on a centre and 1 point on a share nine times in ten, but another choice of orbitals often changes a share by 10 to 60% of itself, and typically moves a centre by 0.1 eV, or by 0.3 for an early metal's d and 0.7 for a metal's p."}, "notes": ["Our DFT code projects the states on free atoms' orbitals, made orthogonal by Löwdin's method, and our own script averages over energy, so counts and shares are approximate.", "A shell's centre is the mean energy of the middle 80% of its filled states, over all its element's atoms, and its marks are the means around their 10% and 90% points. Its count includes its share of the bonds, so a formally empty shell has one too.", "Energies are from the Fermi level, and states are counted down to −17 eV. A shell may have gaps between its marks, so its centre is a mean and needn't be a level. Weight in a distant band can pull a mark far out, and the centre too.", "Densities of states are of both spins, and are converged to about 5%, except beside narrow peaks and in dips. Those at the Fermi level are averaged over about 0.1 eV, so beside a steep edge they take in its tail.", "The rest of the states lies in shells that aren't named, such as most elements' outer s, or in no orbital, as between the atoms. Most metals' empty p shells aren't projected on, so their neighbours' counts and shares take in part of that weight.", "The d shell of Y is wide enough to take in part of the neighbours' states, so its weight in the filled states and at the Fermi level can be too high."], "structure": {"cell": {"a": 7.285, "c": 19.234}, "sites": [["Y", "3a", 0, 0, 0], ["Zr", "3b", 0, 0, 0.5], ["Zr", "9d", 0.5, 0, 0.5], ["S", "6c", 0, 0, 0.2426], ["S", "18h", 0.1647, 0.8353, 0.5798]], "relaxed_in": "r²SCAN", "starting_structure": "a guess, made by putting other elements into a known structure and scaling its cell"}, "values": {"filled_shells": {"Y 4d": {"electrons_per_atom": 1.9, "centre_eV": null, "lower_mark_eV": null, "upper_mark_eV": -0.8}, "Zr 4d": {"electrons_per_atom": 2.8, "centre_eV": null, "lower_mark_eV": null, "upper_mark_eV": -0.4}, "S 3p": {"electrons_per_atom": 4.6, "centre_eV": -4.17, "lower_mark_eV": -5.6, "upper_mark_eV": -2.7}}, "states_at_the_fermi_level_per_eV_per_atom": 0.32, "mean_states_per_eV_per_atom_in_ranges_from_the_fermi_level": {"−1.5 to 0 eV": 0.15, "−0.3 to 0 eV": 0.33, "0 to 0.3 eV": 0.4, "0 to 1.5 eV": 0.5}, "shares_at_the_fermi_level_percent": {"Zr 4d": 70, "S 3p": 17, "Y 4d": 8, "the rest": 5}, "states_at_the_fermi_level_per_eV_per_atom_of_its_element": {"Y 4d": 0.31, "Zr 4d": 0.73, "S 3p": 0.091}}, "ground_state": {"method": "r²SCAN", "program": "our DFT code", "energy_above_hull_meV_per_atom": 7, "magnetic_order": "none"}, "notes_on_the_results": {"notes": ["Part of Y 4d lies far down, among the s bands, which pull its lower mark down to −13.1 eV, and can pull its centre too, which comes out at −4.98 eV, so neither is given as a value.", "Part of Zr 4d lies far down, among the s bands, which pull its lower mark down to −10.4 eV, and can pull its centre too, which comes out at −4.19 eV, so neither is given as a value.", "Within 1.5 eV of the Fermi level the density of states, per eV and atom and averaged over about 0.1 eV, is highest (0.72) at +0.50 eV. Unaveraged, it is under 0.002, as in a gap or a very light band, from about −1.88 to −1.13 eV."]}, "run_times": {"this_property": ["Our DFT code, r²SCAN single point with density of states (13 atoms, 6×6×6 k-mesh, 11×11×11 k-mesh for the density of states): 33 s on 16 vCPUs (Intel Xeon)."]}}